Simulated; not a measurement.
{"formula": "Ag3RuCl8", "space_group": "R-3m", "property": "altermagnetism and spin splitting", "method": {"name": "r²SCAN+rVV10", "program": "dft", "known_error": "Its classing of a given order agreed with a second analysis for all 137 antiferromagnets in our tests, so it is as sure as the calculated order and structure."}, "notes": ["These values belong to the calculated collinear order, which may well not be the real one, and another order would have others.", "In the calculated order, spins are opposed in all of the Ru–Ru pairs at 7.00 Å and in none at 7.78 Å. The real crystal's pattern can be another.", "The remaining notes are on the crystal's structure and ground state.", "Without a U, r²SCAN+rVV10 can turn an insulating oxide or halide with moments into a metal.", "r²SCAN+rVV10 can give a metal moments that are too large, or that the real one lacks, and can choose the wrong order."], "caution": "The crystal's structure or ground state is in some doubt; see the notes after the results.", "values": {"is_altermagnet": false, "largest_spin_moment_within_a_sphere_μB": 1.22}, "structure": {"cell": {"a": 7.784, "c": 16.11}, "sites": [["Ag", "9d", 0.5, 0, 0.5], ["Ru", "3b", 0, 0, 0.5], ["Cl", "6c", 0, 0, 0.2349], ["Cl", "18h", 0.1405, 0.8595, 0.5838]], "relaxed_in": "r²SCAN+rVV10", "starting_structure": "a guess, made by putting other elements into another crystal's structure, and relaxing or resizing it with learned potentials"}, "ground_state": {"method": "r²SCAN+rVV10", "program": "dft", "energy_above_hull_meV_per_atom": 1, "magnetic_order": "antiferromagnetic"}, "notes_on_the_results": {"notes": ["It isn't an altermagnet, since a translation takes one spin's atoms to the other's, which makes the two spins' bands the same at every k-point. None of the orders that were searched is one.", "The remaining notes are on the crystal's structure and ground state.", "Learned potentials relaxed some other structures of this formula and put them higher, and DFT didn't calculate them, so one may still be lower.", "The ground state leaves out spin–orbit coupling, which is strong on Ru, and can change or remove the moments, and with them the order and any gap."]}}